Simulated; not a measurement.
{"series": "Wet etching by HF with H₃O⁺, with 3 further water molecules: A bond at a corner of a ten-atom cage cut from silicon and capped with H, as on a (111) face", "what_changes": "the centre's groups", "about": "These values are gathered from the members' own records, and the series may have further members that aren't given here. A pair of members is compared in the methods that have both. The methods disagree on it if two put it in opposite orders, each by more than any stated margin, and it's otherwise too close to tell if one is within that margin. Signs are counted likewise. A percentage is null where the mean size is within the margin. Agreement between methods doesn't show that they're right.", "quantities": [{"quantity": "the free-energy barrier at 25 °C, in kJ/mol, as the largest rise from the separate reactants, their complex or an intermediate", "methods_and_checks": ["Each cluster is a free molecule, whose name gives the bond that breaks after a dash, or as atoms 1 and 2 of its SMILES, and one step's rate isn't a film's etch rate. The functionals' values are def2-TZVPD single points by PySCF 2.15.1, in SMD water unless another continuum is named, on B3LYP-D4's structures, which a learned potential proposed, and with B3LYP-D4's vibrations. Any CCSD(T) is Psi4 1.11's DLPNO, with MP2's correction to the basis limit and ωB97M-V's solvation. The separate reactants are the cluster alone, and the etchant with its waters, each at 1 mol/L but for water, which is pure. Every method's barrier is along the path whose top is the lowest found by ωB97M-V, though it may start from a minimum beside that path, and every method's highest free energy is on that same path, which needn't be the lowest by the other methods. These calculations missed their check against measurements. ωB97M-V's barriers are 13 kJ/mol (17%) off on average for molecules in water, and order 49 of 53 clearly different pairs rightly, but its differences are about as far off as the measured ones are large. Against films' etch rates it's 27 kJ/mol (30%) off for Si, Ge and their compounds, and 44 (54%) too low for metals' oxides. It orders only 24 of 35 clear pairs of films rightly, and wrongly makes nitride faster than silica in dilute HF, and Ge slower than Si in H₂O₂.", "The etchant's parts start together, and the cost of bringing them together from a dilute bath is left out."], "members": [{"member": "SiH–Si at a corner of a ten-atom cage cut from silicon and capped with H, as on a (111) face", "note": "Direct. Its zero leaves out the coming together of HF and H₃O⁺ from a dilute bath, whose free energy is +21 kJ/mol by ωB97M-V at 1 mol/L, from three waters round each.", "ωB97M-V": 153.7, "PBE0-D3(BJ)": 161.5, "r²SCAN-D4": 158.4, "LC-ωPBE-D3(BJ)": 173.0, "ωB97M-V in C-PCM": 175.8}, {"member": "Si(OH)–Si at a corner of a ten-atom cage cut from silicon and capped with H, as on a (111) face", "note": "Associative. Its zero leaves out the coming together of HF and H₃O⁺ from a dilute bath, whose free energy is +21 kJ/mol by ωB97M-V at 1 mol/L, from three waters round each. Its record lists a doubt.", "ωB97M-V": 109.9, "PBE0-D3(BJ)": 115.8, "r²SCAN-D4": 108.5, "LC-ωPBE-D3(BJ)": 131.6, "ωB97M-V in C-PCM": 126.9}, {"member": "SiF–Si at a corner of a ten-atom cage cut from silicon and capped with H, as on a (111) face", "note": "Associative. Its zero leaves out the coming together of HF and H₃O⁺ from a dilute bath, whose free energy is +21 kJ/mol by ωB97M-V at 1 mol/L, from three waters round each.", "ωB97M-V": 120.7, "PBE0-D3(BJ)": 131.1, "r²SCAN-D4": 127.4, "LC-ωPBE-D3(BJ)": 144.2, "ωB97M-V in C-PCM": 145.9}], "agreement": {"margin": 4.0, "all methods": {"on_each_member's_sign": {"agree": 3, "disagree": 0}, "on_each_pair's_order": {"agree": 3, "disagree": 0}}, "PBE0-D3(BJ) against ωB97M-V": {"on_each_member's_sign": {"agree": 3, "disagree": 0}, "on_each_pair's_order": {"agree": 3, "disagree": 0}, "mean_difference": 8.03, "mean_absolute_difference_as_percent_of_the_mean_size": 6.3, "mean_absolute_difference_in_changes_between_members_as_percent_of_their_mean_size": 10.3}, "r²SCAN-D4 against ωB97M-V": {"on_each_member's_sign": {"agree": 3, "disagree": 0}, "on_each_pair's_order": {"agree": 3, "disagree": 0}, "mean_difference": 3.33, "mean_absolute_difference_as_percent_of_the_mean_size": 3.3, "mean_absolute_difference_in_changes_between_members_as_percent_of_their_mean_size": 18.5}, "LC-ωPBE-D3(BJ) against ωB97M-V": {"on_each_member's_sign": {"agree": 3, "disagree": 0}, "on_each_pair's_order": {"agree": 3, "disagree": 0}, "mean_difference": 21.5, "mean_absolute_difference_as_percent_of_the_mean_size": 16.8, "mean_absolute_difference_in_changes_between_members_as_percent_of_their_mean_size": 9.6}, "ωB97M-V in C-PCM against ωB97M-V": {"on_each_member's_sign": {"agree": 3, "disagree": 0}, "on_each_pair's_order": {"agree": 3, "disagree": 0}, "mean_difference": 21.4, "mean_absolute_difference_as_percent_of_the_mean_size": 16.7, "mean_absolute_difference_in_changes_between_members_as_percent_of_their_mean_size": 18.7}}}, {"quantity": "the path's highest free energy above the separate reactants at 25 °C, in kJ/mol", "methods_and_checks": ["Each cluster is a free molecule, whose name gives the bond that breaks after a dash, or as atoms 1 and 2 of its SMILES, and one step's rate isn't a film's etch rate. The functionals' values are def2-TZVPD single points by PySCF 2.15.1, in SMD water unless another continuum is named, on B3LYP-D4's structures, which a learned potential proposed, and with B3LYP-D4's vibrations. Any CCSD(T) is Psi4 1.11's DLPNO, with MP2's correction to the basis limit and ωB97M-V's solvation. The separate reactants are the cluster alone, and the etchant with its waters, each at 1 mol/L but for water, which is pure. Every method's barrier is along the path whose top is the lowest found by ωB97M-V, though it may start from a minimum beside that path, and every method's highest free energy is on that same path, which needn't be the lowest by the other methods. These calculations missed their check against measurements. ωB97M-V's barriers are 13 kJ/mol (17%) off on average for molecules in water, and order 49 of 53 clearly different pairs rightly, but its differences are about as far off as the measured ones are large. Against films' etch rates it's 27 kJ/mol (30%) off for Si, Ge and their compounds, and 44 (54%) too low for metals' oxides. It orders only 24 of 35 clear pairs of films rightly, and wrongly makes nitride faster than silica in dilute HF, and Ge slower than Si in H₂O₂.", "The etchant's parts start together, and the cost of bringing them together from a dilute bath is left out."], "members": [{"member": "SiH–Si at a corner of a ten-atom cage cut from silicon and capped with H, as on a (111) face", "ωB97M-V": 153.7, "PBE0-D3(BJ)": 161.5, "r²SCAN-D4": 158.4, "LC-ωPBE-D3(BJ)": 173.0, "ωB97M-V in C-PCM": 175.8}, {"member": "Si(OH)–Si at a corner of a ten-atom cage cut from silicon and capped with H, as on a (111) face", "ωB97M-V": 109.9, "PBE0-D3(BJ)": 115.8, "r²SCAN-D4": 108.5, "LC-ωPBE-D3(BJ)": 131.6, "ωB97M-V in C-PCM": 126.9}, {"member": "SiF–Si at a corner of a ten-atom cage cut from silicon and capped with H, as on a (111) face", "ωB97M-V": 120.7, "PBE0-D3(BJ)": 131.1, "r²SCAN-D4": 127.4, "LC-ωPBE-D3(BJ)": 144.2, "ωB97M-V in C-PCM": 145.9}], "agreement": {"margin": 4.0, "all methods": {"on_each_member's_sign": {"agree": 3, "disagree": 0}, "on_each_pair's_order": {"agree": 3, "disagree": 0}}, "PBE0-D3(BJ) against ωB97M-V": {"on_each_member's_sign": {"agree": 3, "disagree": 0}, "on_each_pair's_order": {"agree": 3, "disagree": 0}, "mean_difference": 8.03, "mean_absolute_difference_as_percent_of_the_mean_size": 6.3, "mean_absolute_difference_in_changes_between_members_as_percent_of_their_mean_size": 10.3}, "r²SCAN-D4 against ωB97M-V": {"on_each_member's_sign": {"agree": 3, "disagree": 0}, "on_each_pair's_order": {"agree": 3, "disagree": 0}, "mean_difference": 3.33, "mean_absolute_difference_as_percent_of_the_mean_size": 3.3, "mean_absolute_difference_in_changes_between_members_as_percent_of_their_mean_size": 18.5}, "LC-ωPBE-D3(BJ) against ωB97M-V": {"on_each_member's_sign": {"agree": 3, "disagree": 0}, "on_each_pair's_order": {"agree": 3, "disagree": 0}, "mean_difference": 21.5, "mean_absolute_difference_as_percent_of_the_mean_size": 16.8, "mean_absolute_difference_in_changes_between_members_as_percent_of_their_mean_size": 9.6}, "ωB97M-V in C-PCM against ωB97M-V": {"on_each_member's_sign": {"agree": 3, "disagree": 0}, "on_each_pair's_order": {"agree": 3, "disagree": 0}, "mean_difference": 21.4, "mean_absolute_difference_as_percent_of_the_mean_size": 16.7, "mean_absolute_difference_in_changes_between_members_as_percent_of_their_mean_size": 18.7}}}]}